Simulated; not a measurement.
{"material": "amorphous La₆₅Si₃₅ oxide", "family": "silicate, aluminate and oxynitride glasses", "design": {"Al": 0, "Mg": 0, "Sr": 0, "La": 65, "Y": 0, "Sc": 0, "Ta": 0, "Ti": 0, "nitrogen": 0}, "nominal_atomic_percent": {"La": 24.3, "Si": 13.08, "O": 62.62}, "method": "One small cell of this glass, which a learned potential quenched from the melt. r²SCAN in the DFT code relaxed the atoms without spin, in a cell whose volume the potential had set, and HSE06 was run on the result. A gap lies between a cell's highest filled and lowest empty levels at Γ, so tail and defect states count. The formation energy is from the elements' crystals and O₂ and N₂ molecules, with no correction. The quench is many orders of magnitude faster than any real melt's, and the glass has no hydrogen or pores, so a deposited film may be denser or lighter. This composition may crystallise or unmix when it is really melted.", "check_against_measurements": "None of these values has been checked against measurements.", "atoms_in_the_cell": {"La": 20, "O": 52, "Si": 11}, "shows_crystalline_order": false, "formation_energy_ev_per_atom": -3.478, "r2scan_gap_ev": 4.125, "hse06_gap_ev": 5.279, "relaxation": {"converged": true, "steps": 6, "energy_change_ev": -0.153, "largest_force_left_ev_per_angstrom": 0.054}, "structure_from_the_learned_potential": {"cubic_cell_side_angstrom": 10.824, "positions_angstrom": {"La": [[3.558, 1.25, 7.73], [7.424, 0.668, 7.452], [8.763, 7.914, 6.39], [2.873, 5.392, 8.935], [8.547, 4.271, 5.366], [6.479, 3.733, 9.73], [4.799, 10.219, 3.585], [10.764, 2.663, 9.444], [3.842, 5.83, 5.061], [0.962, 4.547, 2.432], [2.042, 8.667, 6.9], [0.728, 0.592, 1.997], [0.228, 1.014, 6.041], [10.239, 9.82, 9.193], [8.021, 0.383, 1.044], [7.235, 6.829, 2.729], [9.727, 5.921, 9.977], [5.487, 3.093, 2.802], [2.789, 8.584, 0.157], [6.596, 8.28, 9.683]], "O": [[1.504, 10.095, 4.784], [10.568, 6.535, 1.496], [5.615, 1.326, 9.441], [10.226, 0.782, 0.106], [8.139, 10.218, 5.372], [0.179, 8.619, 3.096], [1.12, 2.138, 3.675], [4.282, 9.845, 6.164], [9.616, 0.947, 7.979], [10.589, 9.077, 6.96], [5.618, 0.022, 1.095], [4.294, 7.286, 6.94], [1.73, 2.613, 1.01], [6.517, 8.756, 7.252], [5.466, 1.715, 6.311], [3.756, 1.445, 3.476], [4.607, 9.703, 9.689], [7.871, 5.366, 0.777], [8.739, 8.496, 1.566], [7.157, 3.36, 7.31], [5.222, 5.768, 10.238], [8.792, 3.855, 9.539], [1.989, 7.755, 9.055], [2.663, 2.847, 9.381], [5.763, 4.156, 5.147], [7.335, 2.753, 1.019], [0.24, 3.339, 6.989], [8.727, 7.734, 8.892], [2.614, 9.501, 2.495], [5.532, 8.044, 4.722], [8.178, 6.503, 4.689], [3.054, 6.286, 0.775], [3.072, 3.909, 3.843], [10.032, 5.754, 6.912], [9.885, 3.63, 1.503], [6.811, 0.771, 3.46], [5.287, 7.767, 1.077], [0.38, 8.974, 0.553], [9.369, 0.434, 3.083], [5.185, 5.483, 2.294], [2.539, 2.034, 5.822], [0.831, 4.853, 9.763], [2.337, 7.6, 4.434], [0.144, 4.703, 4.718], [8.682, 1.86, 5.219], [1.94, 5.496, 6.632], [7.794, 10.24, 9.678], [3.355, 0.798, 10.818], [1.626, 0.048, 7.883], [4.603, 3.925, 7.602], [4.393, 3.167, 0.632], [7.764, 4.235, 3.078]], "Si": [[1.676, 8.89, 3.718], [10.333, 8.127, 1.671], [2.632, 2.37, 4.254], [8.242, 0.599, 4.27], [4.683, 6.226, 0.917], [4.911, 0.274, 10.489], [8.319, 3.98, 1.553], [5.212, 8.495, 6.292], [3.054, 2.451, 0.09], [5.697, 3.317, 6.556], [0.461, 4.839, 6.341]]}}, "structure_relaxed_by_dft": {"cubic_cell_side_angstrom": 10.824, "positions_angstrom": {"La": [[3.566, 1.272, 7.722], [7.419, 0.659, 7.399], [8.806, 7.919, 6.38], [2.861, 5.346, 8.962], [8.57, 4.266, 5.399], [6.491, 3.732, 9.728], [4.756, 10.224, 3.634], [10.746, 2.661, 9.442], [3.833, 5.812, 5.123], [0.938, 4.581, 2.421], [2.049, 8.661, 6.935], [0.728, 0.598, 1.997], [0.228, 0.985, 6.049], [10.174, 9.809, 9.223], [8.001, 0.373, 1.068], [7.261, 6.79, 2.752], [9.749, 5.936, 9.976], [5.48, 3.103, 2.812], [2.802, 8.571, 0.162], [6.578, 8.279, 9.627]], "O": [[1.495, 10.085, 4.794], [10.582, 6.535, 1.511], [5.593, 1.359, 9.471], [10.187, 0.773, 0.141], [8.179, 10.188, 5.345], [0.164, 8.602, 3.125], [1.083, 2.155, 3.693], [4.301, 9.855, 6.138], [9.593, 0.946, 7.974], [10.602, 9.108, 6.995], [5.611, 10.804, 1.083], [4.335, 7.305, 6.92], [1.712, 2.603, 1.001], [6.536, 8.792, 7.217], [5.496, 1.738, 6.322], [3.725, 1.462, 3.488], [4.591, 9.738, 9.643], [7.881, 5.362, 0.772], [8.744, 8.489, 1.593], [7.138, 3.439, 7.308], [5.211, 5.711, 10.214], [8.813, 3.879, 9.503], [2.064, 7.685, 9.074], [2.701, 2.84, 9.401], [5.765, 4.158, 5.119], [7.347, 2.757, 1.028], [0.201, 3.371, 6.945], [8.707, 7.739, 8.875], [2.609, 9.45, 2.519], [5.557, 8.087, 4.692], [8.122, 6.464, 4.74], [3.065, 6.263, 0.768], [3.051, 3.918, 3.828], [10.061, 5.806, 6.891], [9.896, 3.63, 1.466], [6.828, 0.748, 3.45], [5.297, 7.737, 1.001], [0.379, 8.959, 0.559], [9.398, 0.42, 3.088], [5.206, 5.463, 2.261], [2.521, 2.049, 5.818], [0.824, 4.822, 9.775], [2.327, 7.586, 4.471], [0.189, 4.781, 4.694], [8.653, 1.844, 5.219], [1.954, 5.515, 6.659], [7.777, 10.242, 9.68], [3.335, 0.777, 0.032], [1.63, 0.067, 7.9], [4.564, 3.964, 7.527], [4.379, 3.151, 0.672], [7.799, 4.238, 3.082]], "Si": [[1.663, 8.869, 3.746], [10.338, 8.125, 1.687], [2.598, 2.392, 4.25], [8.26, 0.579, 4.261], [4.692, 6.203, 0.89], [4.897, 0.276, 10.492], [8.333, 3.983, 1.553], [5.237, 8.512, 6.265], [3.051, 2.433, 0.112], [5.693, 3.345, 6.538], [0.477, 4.874, 6.324]]}}, "run_times": ["a learned potential's quench at 7 K/ps in LAMMPS, 4 melts to a run, 4 runs (396 to 404 atoms): 2,535 to 3,353 s each on 4 vCPUs (AMD EPYC, Intel Xeon).", "a learned potential's quench of 6 small cells in LAMMPS (83 atoms): 153 s on 4 vCPUs (AMD EPYC).", "r²SCAN relaxation, 6 runs (80 to 83 atoms): 34 to 58 s each on 16 vCPUs (AMD EPYC, Intel Xeon).", "r²SCAN single point, 6 runs (80 to 83 atoms): 6 to 9 s each on 16 vCPUs (AMD EPYC).", "HSE06 single point, 6 runs (80 to 83 atoms): 17 to 57 s each on 16 vCPUs (AMD EPYC, Intel Xeon)."]}